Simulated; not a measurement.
{"formula": "Ca2Ir3O9", "space_group": "Im-3", "property": "orbital make-up of the electronic states", "method": {"name": "r²SCAN, with Löwdin's projections of the states", "program": "our DFT code", "known_error": "In our tests on 61 crystals, our DFT code and VASP agreed within 0.05 eV on a centre and 1 point on a share nine times in ten, but another choice of orbitals often changes a share by 10 to 60% of itself, and typically moves a centre by 0.1 eV, or by 0.3 for an early metal's d and 0.7 for a metal's p."}, "notes": ["Our DFT code projects the states on free atoms' orbitals, made orthogonal by Löwdin's method, and our own script averages over energy, so counts and shares are approximate.", "A shell's centre is the mean energy of the middle 80% of its filled states, over all its element's atoms, and its marks are the means around their 10% and 90% points. Its count includes its share of the bonds, so a formally empty shell has one too.", "What a shell has below the lowest energy that is counted, as in the 2s bands of N, O and F, is left out, so its count can be short.", "Energies are from the Fermi level, and states are counted down to −12 eV. A shell may have gaps between its marks, so its centre is a mean and needn't be a level. Weight in a distant band can pull a mark far out, and the centre too.", "Densities of states are of both spins, and are converged to about 5%, except beside narrow peaks and in dips. Those at the Fermi level are averaged over about 0.1 eV, so beside a steep edge they take in its tail.", "The rest of the states lies in shells that aren't named, such as most elements' outer s, or in no orbital, as between the atoms. Most metals' empty p shells aren't projected on, so their neighbours' counts and shares take in part of that weight.", "The empty d shell of Ca is projected on for the shares, and not for the counts.", "The d shell of Ca is wide enough to take in part of the neighbours' states, so its weight at the Fermi level can be too high.", "These states are calculated without spin–orbit coupling, which would split Ir 5d.", "The remaining notes are on the crystal's structure and ground state.", "Without a U, r²SCAN can turn an insulating oxide or halide with moments into a metal.", "The magnetic orders were compared without spin–orbit coupling, which is strong on Ir, and can change which is lowest.", "r²SCAN can give a metal moments that are too large, or that the real one lacks, and can choose the wrong order."], "caution": "The crystal's structure or ground state is in some doubt; see the notes after the results.", "structure": {"cell": {"a": 9.231}, "sites": [["Ca", "8c", 0.25, 0.25, 0.25], ["Ir", "12e", 0.1603, 0, 0.5], ["O", "12d", 0.3645, 0, 0], ["O", "24g", 0, 0.3238, 0.2866]], "relaxed_in": "r²SCAN", "starting_structure": "a guess, made by putting other elements into another crystal's structure, and relaxing or resizing it with learned potentials"}, "values": {"filled_shells": {"Ir 5d": {"electrons_per_atom": 6.5, "centre_eV": -4.08, "lower_mark_eV": -7.5, "upper_mark_eV": -0.6}, "O 2p": {"electrons_per_atom": 4.9, "centre_eV": -4.44, "lower_mark_eV": -7.3, "upper_mark_eV": -1.7}}, "states_at_the_fermi_level_per_eV_per_atom": 0.23, "mean_states_per_eV_per_atom_in_ranges_from_the_fermi_level": {"−1.5 to 0 eV": 0.55, "−0.3 to 0 eV": 0.27, "0 to 0.3 eV": 0.37, "0 to 1.5 eV": 0.24}, "shares_at_the_fermi_level_percent": {"Ir 5d": 57, "O 2p": 40, "Ca 3d": 1, "the rest": 3}, "states_at_the_fermi_level_per_eV_per_atom_of_its_element": {"Ca 3d": 0.012, "Ir 5d": 0.61, "O 2p": 0.14}}, "ground_state": {"method": "r²SCAN", "program": "our DFT code", "energy_above_hull_meV_per_atom": 65, "magnetic_order": "antiferromagnetic"}, "notes_on_the_results": {"notes": ["Within 1.5 eV of the Fermi level the density of states, per eV and atom and averaged over about 0.1 eV, is highest (0.87) at −0.50 eV. It stays above half of that from −1.43 to −0.33 eV. Within 1.5 eV of the Fermi level it is lowest (0.000) at the upper end of that range.", "The remaining notes are on the crystal's structure and ground state.", "In its magnetic order, a distortion shifts atoms by up to 0.01 Å, which is averaged out in the structure that is given.", "Spin–orbit coupling takes the ground state's density of states at the Fermi level from 0.23 to 0.51 per eV per atom. So large a change may come from a sharp peak, and is then unreliable.", "Spin–orbit coupling takes the ground state's largest spin moment from 0.59 to 0.24 μB."]}, "run_times": {"this_property": ["Our DFT code, r²SCAN single point with density of states, 2 runs (56 atoms, 4×4×4 k-mesh, 7×7×7 k-mesh for the density of states, spin-polarised): 5.0 to 5.4 min each on 16 vCPUs (AMD EPYC).", "Of these, the runs added for the analysis of the shells (methods run: r²SCAN) used 81 vCPU-minutes.", "Of these, the runs added for the analysis of the Fermi level (methods run: r²SCAN) used 87 vCPU-minutes.", "A calculation may also rest on runs that weren't added for it."]}}